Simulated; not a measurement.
{"material": "Pm-3m TmTl(110) on Pbca HfO₂(011)", "family": "metals on semiconductors and insulators", "design": {"substrate": "HfO2 Pbca", "film": "TmTl", "fit": 1}, "method": "One abrupt interface between two stoichiometric slabs in vacuum, at 0 K, with the film strained to the substrate. Each crystal was relaxed beforehand in r²SCAN+rVV10 in VASP. The learned potential PET-MAD ranked its faces and endings, and with D3 chose the arrangement, and but for a ferromagnet set the film's thinning and inner displacements and each slab's far face, which DFT holds as they are. r²SCAN+rVV10 in our DFT code (PAW, 480 eV, dipole correction) relaxed up to 6 Å on each side of the interface, and the same atoms of each slab alone, for up to three pairs of endings. The values are those of the pair with the highest work of separation less what its two cuts cost in the potential. Band edges are those of the unstrained bulk crystals in HSE06, plus any spin–orbit shift from r²SCAN in VASP, lined up by the atoms' potentials in each slab's middle, and followed to the interface along any field there.", "check_against_measurements": {"summary": "The barriers were compared with published measurements on 249 pairs, whatever face was measured and with a pair's two barriers related by its measured gap, and were 0.45 eV off for electrons and 0.53 for holes (root mean square), with the largest misses on wide gaps. Their differences between two substrates under one metal beat predicting none, though for electrons only narrowly without the gaps of over 5 eV, but those between two metals on one substrate didn't: they were 0.44 eV off against 0.38, though 70% of those measured at 0.2 eV or more had the right sign. The works were compared with those of 62 pairs, mostly from liquid drops on ceramics or glass and then raised by 28% (the median by which the solid metals' calculated surface energies exceed their liquids' measured surface tensions), and were 0.76 J/m² too high on average, most of all on nitrides, SiC and diamond, and their differences were worse than predicting none (1.04 against 0.54 J/m²). The dipole is unchecked. Where two metals' barriers were calculated to differ by 0.65 eV or more, the measured difference was typically a third of that, so a ranking of metals is the calculation's, and may not hold in real contacts. The 25 electron barriers that were calculated at 0.6 eV or less, with 1.5 eV or more for holes, were 0.5 eV too low on average. About a fifth of the library was added after this comparison: most of its magnets, ordered alloys and semimetals, every crystal of over 24 atoms, and those with Pr, Nd or a noble gas. Eleven electron barriers with those metals, seven of them Cr's, were then 0.77 eV off, or 0.43 without Cr on BN, which was 2.2 eV too low. Three more were stopped unfinished.", "properties": {"electron barrier": {"bar": "missed, with an error in a change of substrate of 0.63 eV, against a bar of 0.40 and 1.31 for predicting no change", "least_change_taken_as_resolved": "0.65 eV"}, "hole barrier": {"bar": "missed, with an error in a change of substrate of 0.80 eV, against a bar of 0.40 and 1.71 for predicting no change", "least_change_taken_as_resolved": "0.8 eV"}}, "failed": {"a barrier's change between two metals on one substrate": "an error of 0.44 eV, against a bar of 0.40 and 0.38 for predicting no change", "work of separation": "an error in a change of 1.04 J/m², against a bar of 0.45 and 0.54 for predicting no change"}}, "known_limit": "Against measurements of liquid metals on crystals with a gap, this method's works of separation did worse than predicting no change. They are those of ideal, clean faces, and can be many times the measured ones, above all on diamond, SiC and nitrides. Where our DFT code holds a lanthanide's 4f shell in the core, it uses pslibrary's PAW files with an added f projector. That projector was set by agreement with VASP, so a repeat in VASP isn't wholly independent.", "warnings": ["The 4f electrons of Tm are held in the core, as for a trivalent atom.", "Nothing tests whether the two crystals would react, or whether this interface could be grown. Other faces, endings or oxygen contents can give very different values."], "substrate": {"formula": "HfO2", "space_group": "Pbca", "lattice_lengths_A": [5.037, 9.968, 5.214], "face": "(011)", "cells_in_the_ending": 1, "outer_planes_before_relaxing": "HfO, HfO₂ at 0.4 Å, O₃ at 0.8 Å, HfO at 1.2 Å", "hse06_gap_eV": 6.01, "spin_orbit_coupling_included": true, "bare_ionisation_energy_eV": 7.67, "bare_electron_affinity_eV": 1.66}, "film": {"formula": "TmTl", "space_group": "Pm-3m", "lattice_lengths_A": [3.707, 3.707, 3.707], "face": "(110)", "cells_in_the_ending": 1, "outer_planes_before_relaxing": "TmTl, TmTl at 2.6 Å", "bare_work_function_eV": 3.8}, "fit": "3 cells of TmTl(110) on 1 of HfO₂(011), with [1-10] along [100], in 56.7 Å² and 126 atoms; the film is strained by +1.1% and −3.9% in the plane and +0.8% along its normal", "values": {"electron_barrier_eV": 0.88, "hole_barrier_eV": 5.13, "work_of_separation_J_per_m2": 1.82, "shortest_distance_across_A": 2.22, "interface_dipole_eV": 1.26}, "standard_errors": {}, "definitions": {"electron_barrier_eV": "The substrate's conduction edge less the Fermi level.", "hole_barrier_eV": "The Fermi level less the substrate's valence edge.", "work_of_separation_J_per_m2": "The energy to part the interface into two relaxed slabs, with the film still strained.", "shortest_distance_across_A": "The shortest distance between an atom of the substrate and one of the film.", "interface_dipole_eV": "How far joining raises the film's levels against the substrate's, from where a common vacuum level puts them."}, "search": ["the learned potential PET-MAD, with D3's dispersion, relaxed 32 placings, and has a work of separation of 1.97 J/m² for this one", "HfO₂ ends, before relaxing and in one cell of its face, in HfO, HfO₂ at 0.4 Å, O₃ at 0.8 Å, HfO at 1.2 Å", "TmTl ends, before relaxing and in one cell of its face, in TmTl, TmTl at 2.6 Å", "the potential has no spin, and was given Y in place of Tm"], "other_endings": [], "bonding": "shortest distance across 2.22 Å (Tm–O, the film's atom first); contacts within 1.17 times their covalent radii and 0.7 Å of both atoms' shortest: Tm–O 10.6 per nm² at 2.22–2.55 Å, Tl–Hf 5.3 per nm² at 2.92–3.22 Å", "structure": {"cell_A": [[5.037, 0.0, 0.0], [0.0, 11.249, 0.0], [0.0, 0.0, 44.8]], "symbols": "Hf O Hf O O O O O O Hf O Hf Hf O Hf O O O O O O Hf O Hf Hf O Hf O O O O O O Hf O Hf Hf O Hf O O O O O O Hf O Hf Hf O Hf O O O O O O Hf O Hf Hf O Hf O O O O O O Hf O Hf Hf O Hf O O O O O O Hf O Hf Hf O Hf O O O O O O Hf O Hf Tm Tl Tm Tl Tm Tl Tm Tl Tm Tl Tm Tl Tm Tl Tm Tl Tm Tl Tm Tl Tm Tl Tm Tl Tm Tl Tm Tl Tm Tl", "substrate_atoms": 96, "positions_from_the_learned_potential_A": [[4.28, 10.66, 7.66], [0.53, 0.67, 6.87], [1.38, 4.96, 7.57], [2.39, 6.56, 7.01], [2.56, 3.29, 7.66], [0.1, 3.3, 7.78], [2.68, 9.3, 7.95], [0.12, 8.84, 7.81], [4.64, 5.66, 8.22], [3.68, 7.47, 8.26], [3.07, 0.69, 8.58], [1.3, 1.78, 8.36], [3.85, 3.84, 9.25], [2.06, 5.07, 9.41], [1.35, 9.25, 9.55], [0.37, 11.08, 9.35], [0.03, 7.66, 10.02], [2.56, 7.58, 10.03], [0.06, 2.3, 10.11], [2.56, 2.43, 10.29], [3.1, 10.03, 10.54], [3.75, 0.72, 10.6], [4.47, 5.0, 10.88], [1.21, 6.14, 10.95], [3.83, 8.39, 11.64], [0.64, 9.46, 11.63], [1.23, 2.57, 11.95], [1.88, 4.49, 12.06], [2.51, 0.84, 12.27], [5.02, 0.79, 12.37], [2.51, 6.88, 12.48], [5.02, 6.82, 12.59], [4.37, 3.17, 12.81], [3.75, 5.11, 12.89], [3.18, 9.52, 13.19], [1.29, 10.56, 13.21], [3.75, 1.52, 13.95], [1.86, 2.56, 13.98], [1.29, 6.97, 14.28], [0.66, 8.91, 14.36], [0.01, 5.26, 14.58], [2.53, 5.2, 14.68], [0.01, 0.05, 14.79], [2.53, 11.24, 14.9], [3.18, 7.59, 15.12], [3.81, 9.52, 15.2], [4.37, 2.69, 15.5], [1.23, 3.73, 15.52], [3.81, 5.94, 16.26], [0.66, 6.98, 16.29], [1.23, 0.14, 16.59], [1.86, 2.08, 16.67], [2.51, 9.67, 16.89], [5.02, 9.62, 16.99], [2.51, 4.47, 17.1], [5.02, 4.41, 17.21], [4.37, 0.75, 17.43], [3.75, 2.69, 17.51], [3.18, 7.11, 17.81], [1.29, 8.15, 17.83], [3.75, 10.35, 18.57], [1.86, 0.14, 18.6], [1.29, 4.56, 18.9], [0.66, 6.49, 18.98], [0.01, 2.84, 19.2], [2.53, 2.78, 19.3], [0.01, 8.88, 19.41], [2.56, 8.82, 19.53], [3.15, 5.16, 19.78], [3.82, 7.07, 19.76], [4.4, 0.22, 20.2], [1.22, 1.3, 20.13], [3.8, 3.53, 20.88], [0.58, 4.62, 20.94], [1.27, 8.96, 21.12], [1.93, 10.9, 21.28], [2.53, 7.23, 21.49], [0.01, 7.31, 21.53], [2.47, 2.08, 21.85], [5.02, 2.0, 21.87], [4.6, 9.74, 22.39], [3.71, 0.37, 22.18], [3.06, 4.65, 22.45], [1.29, 5.78, 22.46], [3.75, 7.88, 23.11], [1.89, 8.9, 23.15], [1.3, 2.17, 23.62], [0.57, 4.05, 23.63], [4.83, 0.65, 24.02], [2.31, 0.28, 23.93], [0.01, 6.5, 23.86], [2.61, 6.5, 24.26], [2.87, 3.04, 24.81], [3.87, 4.81, 24.33], [4.07, 9.07, 24.87], [0.79, 10.08, 24.23], [3.23, 3.57, 37.93], [0.71, 5.45, 37.9], [0.73, 3.59, 35.1], [3.25, 5.46, 35.18], [3.25, 3.59, 32.42], [0.74, 5.47, 32.42], [0.72, 3.59, 29.85], [3.3, 5.54, 29.66], [2.99, 3.51, 27.07], [0.41, 5.44, 27.04], [3.23, 7.32, 37.93], [0.71, 9.2, 37.9], [0.73, 7.34, 35.1], [3.25, 9.21, 35.18], [3.25, 7.34, 32.42], [0.74, 9.22, 32.42], [0.75, 7.41, 29.56], [3.28, 9.29, 29.34], [3.14, 7.48, 26.31], [0.99, 9.54, 27.17], [3.23, 11.07, 37.93], [0.71, 1.7, 37.9], [0.73, 11.09, 35.1], [3.25, 1.71, 35.18], [3.25, 11.09, 32.42], [0.74, 1.72, 32.42], [0.72, 11.06, 29.88], [3.24, 1.56, 29.55], [3.38, 0.07, 25.88], [0.62, 1.64, 27.21]], "relaxed_positions_A": [[4.28, 10.66, 7.66], [0.53, 0.67, 6.87], [1.38, 4.96, 7.57], [2.39, 6.56, 7.01], [2.56, 3.29, 7.66], [0.1, 3.3, 7.78], [2.68, 9.3, 7.95], [0.12, 8.84, 7.81], [4.64, 5.66, 8.22], [3.68, 7.47, 8.26], [3.07, 0.69, 8.58], [1.3, 1.78, 8.36], [3.85, 3.84, 9.25], [2.06, 5.07, 9.41], [1.35, 9.25, 9.55], [0.37, 11.08, 9.35], [0.03, 7.66, 10.02], [2.56, 7.58, 10.03], [0.06, 2.3, 10.11], [2.56, 2.43, 10.29], [3.1, 10.03, 10.54], [3.75, 0.72, 10.6], [4.47, 5.0, 10.88], [1.21, 6.14, 10.95], [3.83, 8.39, 11.64], [0.64, 9.46, 11.63], [1.23, 2.57, 11.95], [1.88, 4.49, 12.06], [2.51, 0.84, 12.27], [5.02, 0.79, 12.37], [2.51, 6.88, 12.48], [5.02, 6.82, 12.59], [4.37, 3.17, 12.81], [3.75, 5.11, 12.89], [3.18, 9.52, 13.19], [1.29, 10.56, 13.21], [3.75, 1.52, 13.95], [1.86, 2.56, 13.98], [1.29, 6.97, 14.28], [0.66, 8.91, 14.36], [0.01, 5.26, 14.58], [2.53, 5.2, 14.68], [0.01, 0.05, 14.79], [2.53, 11.24, 14.9], [3.18, 7.59, 15.12], [3.81, 9.52, 15.2], [4.37, 2.69, 15.5], [1.23, 3.73, 15.52], [3.81, 5.94, 16.26], [0.66, 6.98, 16.29], [1.23, 0.14, 16.59], [1.86, 2.08, 16.67], [2.51, 9.67, 16.89], [5.02, 9.62, 16.99], [2.51, 4.47, 17.1], [5.02, 4.41, 17.21], [4.37, 0.75, 17.43], [3.75, 2.69, 17.51], [3.18, 7.11, 17.81], [1.29, 8.15, 17.83], [3.75, 10.35, 18.57], [1.86, 0.14, 18.6], [1.29, 4.56, 18.9], [0.66, 6.49, 18.98], [0.01, 2.84, 19.2], [2.53, 2.78, 19.3], [0.01, 8.88, 19.41], [2.55, 8.82, 19.5], [3.18, 5.15, 19.72], [3.82, 7.06, 19.79], [4.39, 0.23, 20.18], [1.23, 1.31, 20.19], [3.81, 3.51, 20.91], [0.62, 4.61, 20.91], [1.26, 8.96, 21.13], [1.92, 10.89, 21.27], [2.53, 7.23, 21.45], [0.01, 7.28, 21.51], [2.49, 2.08, 21.83], [5.04, 1.97, 21.89], [4.59, 9.72, 22.34], [3.7, 0.38, 22.21], [3.12, 4.7, 22.4], [1.31, 5.76, 22.47], [3.75, 7.88, 23.11], [1.88, 8.88, 23.11], [1.29, 2.16, 23.8], [0.61, 4.05, 23.56], [4.8, 0.57, 24.04], [2.32, 0.25, 23.93], [0.04, 6.51, 23.87], [2.63, 6.5, 24.22], [2.93, 3.06, 24.7], [3.91, 4.83, 24.32], [4.06, 9.02, 24.84], [0.79, 10.05, 24.24], [3.13, 3.65, 37.67], [0.61, 5.52, 37.64], [0.63, 3.66, 34.84], [3.14, 5.54, 34.92], [3.15, 3.66, 32.16], [0.63, 5.54, 32.16], [0.63, 3.64, 29.62], [3.17, 5.59, 29.44], [3.06, 3.39, 26.93], [0.53, 5.35, 26.98], [3.13, 7.4, 37.67], [0.61, 9.27, 37.64], [0.63, 7.41, 34.84], [3.14, 9.29, 34.92], [3.15, 7.41, 32.16], [0.63, 9.29, 32.16], [0.63, 7.42, 29.39], [3.13, 9.29, 29.46], [3.2, 7.42, 26.27], [1.0, 9.4, 27.08], [3.13, 11.15, 37.67], [0.61, 1.77, 37.64], [0.63, 11.16, 34.84], [3.14, 1.79, 34.92], [3.15, 11.16, 32.16], [0.63, 1.79, 32.16], [0.57, 11.16, 29.51], [3.1, 1.7, 29.62], [3.37, -0.01, 25.87], [0.65, 1.7, 26.92]], "largest_force_eV_per_A": 0.048}, "run_times": ["structure search with the learned potential PET-MAD and D3 (126 atoms): 229 s on 16 vCPUs (AMD EPYC).", "r²SCAN+rVV10 potentials and edges of a bulk crystal in our DFT code (24 atoms): 12 s on 16 vCPUs (Intel Xeon).", "HSE06 band edges of a bulk crystal in our DFT code (24 atoms): 25 s on 60 vCPUs (AMD EPYC).", "r²SCAN+rVV10 relaxation of a slab in our DFT code, 3 runs (30 to 126 atoms): 88 to 424 s each on 16 vCPUs (AMD EPYC, Intel Xeon).", "r²SCAN+rVV10 single point of a slab in our DFT code, 3 runs (30 to 126 atoms): 54 to 388 s each on 16 vCPUs (AMD EPYC, Intel Xeon)."]}